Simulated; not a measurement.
{"series": "Pairs of Be on a site of Ga with a defect between the sites in wurtzite GaN, at the charge 0", "what_changes": "the partner", "about": "These values are gathered from the members' own records, and the series may have further members that aren't given here. A pair of members is compared in the methods that have both. The methods disagree on it if two put it in opposite orders, each by more than any stated margin, and it's otherwise too close to tell if one is within that margin. Signs are counted likewise. A percentage is null where the mean size is within the margin. Agreement between methods doesn't show that they're right.", "quantities": [{"quantity": "the relaxation volume, in Å³", "methods_and_checks": ["Plane-wave PAW DFT, from supercells' stresses, with each method on its own lattice. Against measurements, and as a share of their mean size, HSE06 missed the volumes of 12 dopants in Si, Ge, GaAs and diamond by 20% on average, the pressure shifts of 16 levels in Si, Ge, GaAs and InP by 19%, and the traceless dipoles of 6 defects in Si and diamond by 26%, with every clear sign right. Most of those levels' shifts are largely the band's own. No other host was checked, and so no oxide or nitride."], "members": [{"member": "an interstitial F", "HSE06": 3.1, "DD-r²SCAN": 3.1, "r²SCAN": 3.2}, {"member": "an interstitial H", "HSE06": -1.8, "DD-r²SCAN": -1.7, "r²SCAN": -1.7}, {"member": "an interstitial Li", "HSE06": -3.2, "DD-r²SCAN": -2.9, "r²SCAN": -2.9}], "agreement": {"margin": 0.7, "all methods": {"on_each_member's_sign": {"agree": 3, "disagree": 0}, "on_each_pair's_order": {"agree": 3, "disagree": 0}}, "DD-r²SCAN against HSE06": {"on_each_member's_sign": {"agree": 3, "disagree": 0}, "on_each_pair's_order": {"agree": 3, "disagree": 0}, "mean_difference": 0.133, "mean_absolute_difference_as_percent_of_the_mean_size": 4.9, "mean_absolute_difference_in_changes_between_members_as_percent_of_their_mean_size": 4.8}, "r²SCAN against HSE06": {"on_each_member's_sign": {"agree": 3, "disagree": 0}, "on_each_pair's_order": {"agree": 3, "disagree": 0}, "mean_difference": 0.167, "mean_absolute_difference_as_percent_of_the_mean_size": 6.2, "mean_absolute_difference_in_changes_between_members_as_percent_of_their_mean_size": 3.2}}}]}